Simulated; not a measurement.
{"step": "AlH2* → AlH* + H*", "face": "η₂-CuAl(001)", "method": "r²SCAN+rVV10 single points in two plane-wave PAW programs, our DFT code and VASP 6.6.1 (at 600 eV, mostly on its GW or hard potentials, with real-space projectors and from a rough start in RPBE), on a saddle and the minima on its two sides, as rev-vdW-DF2 made them from a learned potential's path. They share the slab of 115 atoms, the k-mesh and the smearing. Both values are without spin, so that they can be compared. rev-vdW-DF2 found no moment at the saddle, though r²SCAN may have a lower, magnetic state. The minima needn't be the lowest states of the reactants and products, and a star marks what is adsorbed. This tests the programs, and says nothing of the functional's own error.", "bonded": {"before": "Al to 3 Al and 2 Cu; H to 1 Cu; H to 1 Al", "top": "Al to 3 Al and 2 Cu; H to 1 Cu; H to 1 Al", "after": "Al to 3 Al and 2 Cu; H to 1 Al and 1 Cu; H to 1 Al"}, "top_above_the_minimum_before_it_eV": {"our DFT code": 0.357, "VASP": 0.362, "difference": "0.005 eV, 1.4% of their mean size"}, "top_above_the_minimum_after_it_eV": {"our DFT code": 0.093, "VASP": 0.098, "difference": "0.005 eV, of values near zero"}, "run_times": ["r²SCAN+rVV10 single point on a slab in our DFT code, with a search for lower electronic states, 3 runs (118 atoms): 216 to 538 s each on 16 vCPUs (AMD EPYC, Intel Xeon)."]}